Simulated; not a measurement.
{"title": "Ordered monolayers of R–COOH (R = undecyl) on bare Co(0001)", "method": "Plane-wave PAW DFT in VASP 6.6.1, at 0 K with no vibrations. rev-vdW-DF2 relaxed the structures, and r²SCAN+rVV10, optB88-vdW and BEEF-vdW are single points on those. The three vdW-DFs use VASP's recommended PAW datasets at 500 eV, and r²SCAN+rVV10 harder ones at 600 eV. The single points have real-space projectors, a dipole correction and on a metal a finer mesh of k-points than the relaxations. Smearing is Gaussian, of 0.15 eV on a metal and otherwise 0.03, and energies are extrapolated to none. At each density, rigid molecules with extended chains were packed from random starts, the learned potential PET-MAD-S with D3 relaxed and varied the best of those, and DFT relaxed the lowest few. The free molecule is the lowest of up to four conformers, with its chain extended. The face is a ferromagnet, with collinear spins.", "known_errors": "This kind of calculation missed our marks against measured monolayers, each of which was compared at its measured density, or else at the one with the lowest energy per molecule. For 33 layers the change of work function was off by 0.5 to 0.6 eV (69 to 87%, by the functional), mostly too negative, which is about as poor as guessing one value. Only 8 of those were measured from a clean face, and there rev-vdW-DF2 was off by 0.4 eV (56%). The tilts of 22 were off by 23° (109%), mostly too large. The thicknesses of 13 were off by 18%, and the densities of 18 by 19%, both mostly too small. The energies are unchecked. A second, harder search of 55 random layers found a packing over 0.1 eV lower for 3 of them, by up to 0.3 eV (16%). It moved their changes of work function, which depend strongly on the packing, by about 0.14 eV (12%) on average, and by up to 1.6 eV. Finer k-points moved 16 layers' energies by at most 0.02 eV (0.3% on average). The layer is a perfect crystal with at most three molecules in its cell, on a flat face. So small a cell can space the heads unevenly, which overstates a layer's crowding. A real layer has disordered chains, domains and pinholes, and may rebuild the face, as thiolates do on Cu, Ag and Au by binding adatoms. The search started from the stated form of the head, with acidic protons free to move, so another form may be lower. No barrier to forming the layer, or to its falling apart, was calculated. The energies leave out the entropy that a gas loses on binding, and any solvent, so they don't by themselves say which density forms. ", "face": {"name": "bare Co(0001)", "made": "The slab was cut from the bulk crystal, with 4 atomic layers. The lowest 2 are held at the bulk's places. It keeps the lattice constants of r²SCAN+rVV10, and was relaxed again in each layer's own cell."}, "molecule": {"formula": "C₁₂H₂₄O₂", "smiles": "OC(=O)CCCCCCCCCCC", "R": "undecyl"}, "equation": "R–COOH → RCOO* + ½ H₂", "notation": "* marks what is on the face, and a negative energy is downhill from the clean face and the gas. A tilt is from the face's normal, and the thickness runs from the clean face's highest atom to each molecule's highest, both other than H, and is averaged over the cell's molecules. The change of work function is that of the vacuum level over the face, against that under the slab. The change of moment is the whole cell's spin less the clean slab's, and is uncertain by about 0.2 μB, a third of a thiolate's.", "layers": [{"molecules_per_nm²": 5.44, "area_per_molecule_Å²": 18.4, "molecules_in_the_cell": 2, "k_points": "5×10, and 4×7 in r²SCAN+rVV10", "energy_of_the_equation_per_molecule_eV": {"rev-vdW-DF2": -1.85, "r²SCAN+rVV10": -1.94, "optB88-vdW": -2.34, "BEEF-vdW": -1.31}, "energy_per_area_in_rev-vdW-DF2_eV_per_nm²": -10.0, "change_of_work_function_eV": {"rev-vdW-DF2": -1.62, "r²SCAN+rVV10": -1.63, "optB88-vdW": -1.55, "BEEF-vdW": -1.4}, "change_of_moment_per_molecule_μB": {"rev-vdW-DF2": -0.1, "r²SCAN+rVV10": 0.2, "optB88-vdW": -0.1, "BEEF-vdW": 0.0}, "work_function_of_the_clean_slab_eV": {"rev-vdW-DF2": 5.23, "r²SCAN+rVV10": 5.12, "optB88-vdW": 5.24, "BEEF-vdW": 5.14}, "tilt_of_each_tail_degrees": [20, 23], "thickness_Å": 15.8, "gauche_bonds_within_the_cell's_tails": 0, "each_molecule's_bonds_to_the_face_Å": ["O–Co 1.96, O–Co 2.01", "O–Co 1.97, O–Co 1.98"], "packings_relaxed_with_the_potential": 80, "DFT's_other_packings_above_it_eV_per_molecule": [0.03, 0.08]}, {"molecules_per_nm²": 4.76, "area_per_molecule_Å²": 21.0, "molecules_in_the_cell": 1, "k_points": "8×10, and 6×7 in r²SCAN+rVV10", "energy_of_the_equation_per_molecule_eV": {"rev-vdW-DF2": -1.9, "r²SCAN+rVV10": -1.96, "optB88-vdW": -2.38, "BEEF-vdW": -1.48}, "energy_per_area_in_rev-vdW-DF2_eV_per_nm²": -9.1, "change_of_work_function_eV": {"rev-vdW-DF2": -1.52, "r²SCAN+rVV10": -1.54, "optB88-vdW": -1.46, "BEEF-vdW": -1.3}, "change_of_moment_per_molecule_μB": {"rev-vdW-DF2": 0.0, "r²SCAN+rVV10": 0.3, "optB88-vdW": -0.1, "BEEF-vdW": 0.0}, "work_function_of_the_clean_slab_eV": {"rev-vdW-DF2": 5.23, "r²SCAN+rVV10": 5.12, "optB88-vdW": 5.24, "BEEF-vdW": 5.14}, "tilt_of_each_tail_degrees": [33], "thickness_Å": 14.8, "gauche_bonds_within_the_cell's_tails": 0, "each_molecule's_bonds_to_the_face_Å": ["O–Co 1.97, O–Co 1.99"], "packings_relaxed_with_the_potential": 70, "DFT's_other_packings_above_it_eV_per_molecule": [0.05, 0.07]}, {"molecules_per_nm²": 3.81, "area_per_molecule_Å²": 26.3, "molecules_in_the_cell": 1, "k_points": "7×10, and 5×7 in r²SCAN+rVV10", "energy_of_the_equation_per_molecule_eV": {"rev-vdW-DF2": -1.87, "r²SCAN+rVV10": -1.94, "optB88-vdW": -2.32, "BEEF-vdW": -1.43}, "energy_per_area_in_rev-vdW-DF2_eV_per_nm²": -7.1, "change_of_work_function_eV": {"rev-vdW-DF2": -1.31, "r²SCAN+rVV10": -1.38, "optB88-vdW": -1.25, "BEEF-vdW": -1.15}, "change_of_moment_per_molecule_μB": {"rev-vdW-DF2": -0.1, "r²SCAN+rVV10": 0.3, "optB88-vdW": -0.1, "BEEF-vdW": 0.0}, "work_function_of_the_clean_slab_eV": {"rev-vdW-DF2": 5.22, "r²SCAN+rVV10": 5.12, "optB88-vdW": 5.23, "BEEF-vdW": 5.14}, "tilt_of_each_tail_degrees": [48], "thickness_Å": 12.5, "gauche_bonds_within_the_cell's_tails": 0, "each_molecule's_bonds_to_the_face_Å": ["O–Co 1.97, O–Co 1.97"], "packings_relaxed_with_the_potential": 73, "DFT's_other_packings_above_it_eV_per_molecule": [0.04, 0.04]}], "between_the_densities": {"molecules_per_nm²_with_the_lowest_energy_per_molecule": {"rev-vdW-DF2": 4.76, "r²SCAN+rVV10": 4.76, "optB88-vdW": 4.76, "BEEF-vdW": 4.76}, "one_density_is_within_0.05_eV_of_the_lowest_in_every_method": true, "energy_of_each_added_molecule_eV": {"from 3.81 to 4.76 per nm²": {"rev-vdW-DF2": -2.0, "r²SCAN+rVV10": -2.1, "optB88-vdW": -2.6, "BEEF-vdW": -1.7}, "from 4.76 to 5.44 per nm²": {"rev-vdW-DF2": -1.4, "r²SCAN+rVV10": -1.8, "optB88-vdW": -2.0, "BEEF-vdW": -0.1}}, "note": "An added molecule's energy is a small difference between two layers, which magnifies their errors several times."}, "structure_of_one_layer": {"molecules_per_nm²": 4.76, "cell_Å": [[-4.927, 0.0, 0.0], [0.0, -4.267, 0.0], [0.0, 0.0, 42.0]], "atoms_Å": ["Co -3.69 -0.71 1.00 held", "Co -2.46 -1.42 3.00 held", "Co -3.71 -0.69 5.06", "Co -2.47 -1.43 6.91", "Co -1.23 -0.71 1.00 held", "Co 0.00 -1.42 3.00 held", "Co -1.22 -0.72 5.02", "Co -0.03 -1.42 7.05", "Co -2.46 -2.84 1.00 held", "Co -1.23 -3.56 3.00 held", "Co -2.47 -2.85 5.02", "Co -1.23 -3.56 6.92", "Co 0.00 -2.84 1.00 held", "Co -3.69 -3.56 3.00 held", "Co 0.02 -2.83 5.05", "Co -3.66 -3.56 7.06", "O 1.40 0.46 9.03", "C 0.67 -0.41 9.61", "O -0.11 -1.22 9.01", "C 0.77 -0.53 11.12", "C -0.52 -0.95 11.82", "C -0.31 -1.30 13.29", "C -1.59 -1.72 14.00", "C -1.38 -2.17 15.45", "C -2.67 -2.58 16.15", "C -2.47 -3.09 17.58", "C -3.77 -3.48 18.27", "C -3.59 -4.02 19.69", "C -4.92 -4.39 20.36", "C -4.75 -4.93 21.78", "H 1.17 0.41 11.52", "H 1.55 -1.30 11.30", "H -0.95 -1.82 11.28", "H -1.26 -0.13 11.73", "H 0.43 -2.12 13.37", "H 0.14 -0.44 13.83", "H -2.32 -0.88 13.99", "H -2.07 -2.55 13.44", "H -0.89 -1.36 16.02", "H -0.67 -3.02 15.46", "H -3.37 -1.73 16.17", "H -3.17 -3.37 15.56", "H -1.78 -3.96 17.57", "H -1.95 -2.31 18.18", "H -4.29 -4.25 17.66", "H -4.45 -2.61 18.29", "H -3.08 -3.26 20.31", "H -2.93 -4.90 19.67", "H -5.43 -5.15 19.73", "H -5.58 -3.51 20.37", "H -4.29 -4.18 22.44", "H -5.72 -5.22 22.22", "H -4.10 -5.83 21.79"]}, "run_times": ["rev-vdW-DF2 relaxation of a molecule in VASP, with the learned potential PET-MAD-S choosing the steps, 2 runs (38 atoms): 547 to 549 s each on 32 vCPUs (AMD EPYC).", "single points of a molecule in VASP, in rev-vdW-DF2, optB88-vdW, BEEF-vdW (38 atoms): 533 s on 32 vCPUs (AMD EPYC).", "single points of a molecule in VASP, in r²SCAN+rVV10 (38 atoms): 637 s on 32 vCPUs (AMD EPYC).", "rev-vdW-DF2 relaxation of a molecule in VASP, with the learned potential PET-MAD-S choosing the steps (2 atoms): 160 s on 8 vCPUs (AMD EPYC).", "single points of a molecule in VASP, in rev-vdW-DF2, optB88-vdW, BEEF-vdW (2 atoms): 206 s on 8 vCPUs (AMD EPYC).", "single points of a molecule in VASP, in r²SCAN+rVV10 (2 atoms): 183 s on 8 vCPUs (AMD EPYC).", "search over packings with the learned potential PET-MAD-S and D3 (102 atoms): 887 s on 32 vCPUs (AMD EPYC).", "rev-vdW-DF2 relaxation in VASP, with the learned potential PET-MAD-S choosing the steps, 9 runs (53 to 102 atoms): 2,281 to 10,557 s each on 32 vCPUs (AMD EPYC).", "rev-vdW-DF2 relaxation in VASP, with the learned potential PET-MAD-S choosing the steps, 7 runs (16 to 28 atoms): 1,299 to 7,945 s each on 16 vCPUs (AMD EPYC, Intel Xeon).", "single points in VASP, in rev-vdW-DF2, optB88-vdW, BEEF-vdW, with spin, 8 runs (16 to 102 atoms): 2,452 to 11,883 s each on 32 vCPUs (AMD EPYC).", "single points in VASP, in r²SCAN+rVV10, with spin, 6 runs (16 to 102 atoms): 4,333 to 16,818 s each on 32 vCPUs (AMD EPYC).", "search over packings with the learned potential PET-MAD-S and D3, 2 runs (53 to 57 atoms): 261 to 266 s each on 16 vCPUs (AMD EPYC)."]}